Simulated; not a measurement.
{"formula": "CaY8", "space_group": "I4/mmm", "property": "altermagnetism and spin splitting", "method": {"name": "r²SCAN", "program": "dft", "known_error": "Its classing of a given order agreed with a second analysis for all 137 antiferromagnets in our tests, so it is as sure as the calculated order and structure."}, "notes": ["The remaining notes are on the crystal's structure and ground state.", "r²SCAN can give a metal moments that are too large, or that the real one lacks, and can choose the wrong order."], "caution": "The crystal's structure or ground state is in some doubt; see the notes after the results.", "structure": {"cell": {"a": 10.976, "c": 5.179}, "sites": [["Ca", "2a", 0, 0, 0], ["Y", "8h", 0.3262, 0.3262, 0], ["Y", "8i", 0.3386, 0, 0]], "relaxed_in": "r²SCAN", "starting_structure": "a guess, made by putting other elements into a known structure and scaling its cell"}, "values": {"is_altermagnet": false, "largest_spin_moment_within_a_sphere_μB": 0.55}, "ground_state": {"method": "r²SCAN", "program": "dft", "energy_above_hull_meV_per_atom": 91, "magnetic_order": "antiferromagnetic", "kind_of_order_is_decided_in_this_method": false}, "notes_on_the_results": {"notes": ["In the calculated order, spins are parallel out to 5.18 Å, and opposed in all of the Y1–Y1 pairs at 5.40 Å and in all at 7.48 Å. An element's sites are numbered as they come in the structure. The real crystal's pattern can be another.", "It isn't an altermagnet, since a translation takes one spin's atoms to the other's, which makes the two spins' bands the same at every k-point. None of the orders that were searched is one.", "The remaining notes are on the crystal's structure and ground state.", "The magnetic order is undecided, since the runs disagree on how the lowest states rank.", "In its magnetic order, a distortion strains the crystal by up to 2.5%, which is averaged out in the structure that is given."]}}